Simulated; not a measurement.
{"subject": "a clean grain boundary", "material": "ZrN (rock salt)", "boundary": "Σ7 (321)[-111] symmetric tilt boundary", "method": "Plane-wave PAW DFT in our DFT code, at 0 K, without vibrations or spin–orbit coupling. The cell is a periodic bicrystal of 80 atoms, with two equivalent boundaries about 13 Å apart. r²SCAN relaxed its atoms (to 0.01 eV/Å, from a shaken start in place of the program's test for saddles) and its third vector, with the other two held at r²SCAN's bulk lattice. The boundary's energy is the bicrystal's excess over the perfect crystal, on the same k-points in the plane. The work of separation is the energy to part one boundary into two faces in the same repeat, so it has no plastic work and no larger reconstruction. The faces are as the cut leaves them, and may keep part of the boundary. r²SCAN relaxed the faces on a coarser mesh, and their energy is on the bicrystal's. The values in PBEsol and RPBE are single points on r²SCAN's structures, scaled evenly to each method's own bulk volume. The bicrystal's mesh has 84 k-points, a Gaussian smearing of 0.15 eV is extrapolated to none, and the smooth cutoff's middle is 510 eV in r²SCAN, 480 eV in PBEsol and 480 eV in RPBE. The search for lower electronic states was on for these energies.", "search": "Potentials only proposed the structures. 401 trials, many with annealing, varied the grains' slide and the boundary's number of atoms, in repeats of up to 2 coincidence cells, at the crystal's own composition. Most ran on the learned potential NEP89, and the learned potential PET-MAD ranked the best. The first two searches, which were independent, ended on the same energy. r²SCAN relaxed 4 candidates, and this is the lowest that ended soundly, or the simplest within 0.003 J/m² plus 0.7% of it. The cut is the weakest that the potential found among 58 flat and wavy ones, with the two weakest compared in r²SCAN.", "lab_check": "Our energies of conducting compounds' boundaries have no lab check, as we found no usable measurement.", "our_tests": "These are of samples from all our crystals. Of 62 boundaries searched again, about three times as long and from other seeds, 4 fell by 3 to 5% in energy and no other by over 1%. In 30, grains 1.7 times as thick changed the energy by 1.3% on average (at most 6.5%), and the excess volume by 0.03 Å (10% of its mean). Relaxing 13 again, with no symmetry and the program's own tolerances and test for saddles, left 12 within 0.5%, while one grain of the other transformed. On six, VASP's r²SCAN was within 3% of our DFT code's in the work of separation, and in the energy within 4%, or 0.003 J/m² for a twin of 0.02.", "doubts": ["Its work of separation is an upper bound, as a larger repeat or a further search may find a weaker cut."], "geometry": {"relation": "The upper grain is the lower one turned by 180° about the boundary's normal.", "disorientation_deg": 38.2, "lower_grain's_directions": {"x": "[-111]", "y": "[1-45]"}, "r²SCAN_lattice_constants_A": [4.586, 4.586, 4.586], "in_series": ["symmetric tilt about [-111], at 38.2° (the tilt angle, which is 0° on (110))", "symmetric tilt about [11-2], at 135.6° (the tilt angle, which is 0° on (1-10))"]}, "boundary_energy_J_m2": {"r²SCAN": 2.293, "PBEsol": 2.509, "RPBE": 2.087}, "work_of_separation_J_m2": {"r²SCAN": 2.7, "PBEsol": 2.91, "RPBE": 2.03}, "agreement": "The methods agree on the sign of the boundary's energy, and span 18% of r²SCAN's value. The methods agree on the sign of the work of separation, and span 33% of r²SCAN's value.", "r²SCAN_plain_faces": {"about": "r²SCAN relaxed the perfect crystal's slab, 14 Å thick or more and in its smallest repeat, at the flat cut on this plane that the potential found weakest. Where the grains' planes differ, it's the mean of their two slabs. The work to those faces is the work of that cleaving less the boundary's energy.", "work_of_cleaving_the_perfect_crystal_J_m2": 5.16, "work_of_separation_to_those_faces_J_m2": 2.86}, "r²SCAN_form": {"about": "A bond joins unlike atoms within 2.87 Å, so any between like atoms go uncounted. An atom is disturbed if its nearest shells, of twelve or more atoms, lie, as a root mean square, over a tenth of the shortest bond from their places in either grain. A hole's radius is the distance from its middle to the nearest nucleus. Counts are for one boundary.", "excess_volume_A3_per_A2": 0.5, "repeat_in_coincidence_cells": 1, "repeat's_area_A2": 39.3, "the_boundary's_plane_is": "no mirror or glide plane", "disturbed_atoms_per_nm2": 45.8, "net_bonds_missing_per_nm2": 12.7, "bonds_cut_in_separation_per_nm2": 20.3, "shortest_distances_A": {"bicrystal": {"N–N": 2.67, "N–Zr": 2.14, "Zr–Zr": 2.77}, "bulk": {"N–N": 3.24, "N–Zr": 2.29, "Zr–Zr": 3.24}}, "roomiest_hole's_radius_A": {"bicrystal": 2.13, "bulk": 1.99}}, "r²SCAN_sites": {"about": "The 12 most disturbed of the boundary's unlike sites, and then the bulk's.", "columns": ["element", "height_over_the_boundary_A", "in_each_repeat", "bonds", "shortest_bond_A", "mean_bond_A", "voronoi_volume_A3", "bader_charge_e"], "rows": [["Zr", -0.03, 1, 5, 2.2, 2.27, 13.6, 1.7], ["N", -0.02, 1, 5, 2.17, 2.26, 13.6, -1.83], ["Zr", -0.06, 1, 6, 2.29, 2.48, 15.0, 1.81], ["Zr", 1.38, 1, 4, 2.19, 2.21, 14.1, 1.61], ["N", 1.33, 1, 5, 2.14, 2.26, 13.1, -1.81], ["N", -0.47, 1, 5, 2.24, 2.39, 15.2, -1.85], ["Zr", -1.38, 1, 5, 2.18, 2.27, 13.3, 1.6], ["N", -1.34, 1, 5, 2.16, 2.25, 12.9, -1.81], ["Zr", 1.61, 1, 6, 2.21, 2.39, 13.4, 1.89], ["N", 1.71, 1, 6, 2.19, 2.32, 12.4, -1.94], ["Zr", 2.39, 1, 5, 2.14, 2.26, 13.6, 1.89], ["N", 2.41, 1, 5, 2.19, 2.26, 13.0, -1.92], ["Zr", "bulk", null, 6, 2.29, 2.29, 12.1, 1.98], ["N", "bulk", null, 6, 2.29, 2.29, 12.1, -1.98]]}, "r²SCAN_other_forms": [{"repeat_in_coincidence_cells": 2, "boundary_energy_J_m2": 2.388, "excess_volume_A3_per_A2": 0.59}, {"repeat_in_coincidence_cells": 1, "boundary_energy_J_m2": 2.403, "excess_volume_A3_per_A2": 0.68}], "r²SCAN_structure": {"about": "The relaxed bicrystal, in Cartesian Å. One boundary lies at z = 12.75, and the other at about 0.", "cell": [[5.295, 4.953, 0.0], [-2.648, 4.953, 0.0], [0.0, 0.0, 25.504]], "atoms": ["N 1.28 2.29 1.33", "Zr 2.70 7.32 1.38", "Zr 2.73 4.10 1.61", "N -1.33 4.12 1.71", "Zr -0.10 5.88 2.39", "N 3.95 5.86 2.41", "N 1.24 7.67 3.00", "Zr -0.03 2.69 3.01", "Zr 2.59 9.45 3.57", "N 1.30 4.46 3.61", "N 1.31 1.27 4.21", "Zr 2.58 6.23 4.25", "Zr 2.61 3.07 4.80", "N -1.37 3.05 4.84", "N 3.92 4.82 5.44", "Zr -0.05 4.81 5.47", "N 1.26 6.60 6.07", "Zr -0.05 1.64 6.07", "N 1.29 3.41 6.66", "Zr 2.61 8.36 6.66", "Zr 2.60 5.18 7.28", "N -1.38 5.18 7.29", "N 3.93 6.94 7.89", "Zr -0.06 6.96 7.92", "Zr -0.04 3.77 8.48", "N 3.90 3.77 8.53", "N 1.26 5.53 9.15", "Zr -0.07 0.54 9.16", "N 1.29 2.34 9.71", "Zr 2.58 7.31 9.71", "N -1.42 4.16 10.34", "Zr 2.59 4.11 10.47", "N 3.91 5.85 10.99", "Zr -0.15 5.91 11.07", "Zr -0.10 2.77 11.37", "N 1.30 7.67 11.41", "N 1.11 4.52 12.29", "Zr 2.35 9.40 12.69", "Zr 2.49 6.29 12.72", "N 1.14 1.28 12.73", "N 1.37 7.62 14.08", "Zr -0.05 2.59 14.13", "Zr -0.08 5.81 14.36", "N 3.98 5.79 14.46", "Zr 2.74 4.02 15.14", "N -1.31 4.05 15.16", "N 1.41 2.24 15.76", "Zr 2.67 7.22 15.76", "Zr 0.06 0.46 16.32", "N 1.35 5.44 16.37", "N 1.34 8.64 16.97", "Zr 0.06 3.68 17.00", "Zr 0.04 6.84 17.55", "N 4.02 6.85 17.59", "N -1.28 5.08 18.20", "Zr 2.69 5.09 18.22", "N 1.39 3.31 18.82", "Zr 2.70 8.27 18.82", "Zr 0.04 1.55 19.41", "N 1.36 6.50 19.41", "Zr 0.05 4.73 20.03", "N 4.03 4.72 20.05", "N -1.28 2.97 20.64", "Zr 2.71 2.95 20.67", "Zr 2.69 6.13 21.23", "N -1.25 6.14 21.29", "N 1.39 4.38 21.90", "Zr 2.71 9.36 21.91", "N 1.36 7.56 22.46", "Zr 0.07 2.60 22.46", "N 4.07 5.75 23.09", "Zr 0.06 5.80 23.22", "N -1.26 4.05 23.75", "Zr 2.79 3.99 23.82", "Zr 2.75 7.14 24.12", "N 1.35 2.24 24.16", "N 1.54 5.39 25.04", "Zr 0.30 0.50 25.44", "Zr 0.16 3.62 25.48", "N 1.51 8.63 25.49"]}, "notes_on_the_results": {"doubts": ["In r²SCAN, PBEsol and RPBE the cleaved cell is spin-polarised."]}, "run_times": ["search for the boundary's low forms, on the learned potential NEP89 (in LAMMPS) and the learned potential PET-MAD, 2 runs: 364 to 384 s each on 16 vCPUs (AMD EPYC).", "r²SCAN relaxation of the bulk, in our DFT code (2 atoms): 17 s on 16 vCPUs (AMD EPYC).", "r²SCAN relaxation of one form of the boundary, with single points of it and of the perfect crystal, in our DFT code, 3 runs (80 to 84 atoms): 684 to 1,144 s each on 16 vCPUs (Intel Xeon).", "r²SCAN relaxation of one form of the boundary, with single points of it and of the perfect crystal, in our DFT code (156 atoms): 951 s on 32 vCPUs (Intel Xeon).", "r²SCAN single points of the bicrystal and the perfect crystal, in our DFT code (80 atoms): 657 s on 16 vCPUs (AMD EPYC).", "search for the weakest cut, on the learned potential PET-MAD (80 atoms): 33 s on 16 vCPUs (Intel Xeon).", "r²SCAN relaxation and single point of the cleaved cell, in our DFT code, 2 runs (80 atoms): 4,232 to 5,698 s each on 16 vCPUs (AMD EPYC, Intel Xeon).", "PBEsol relaxation of the bulk, in our DFT code (2 atoms): 16 s on 16 vCPUs (AMD EPYC).", "PBEsol single points of the bicrystal and the perfect crystal, in our DFT code (80 atoms): 20 s on one H100.", "PBEsol single point of the cleaved cell, in our DFT code (80 atoms): 38 s on one H100.", "RPBE relaxation of the bulk, in our DFT code (2 atoms): 15 s on 16 vCPUs (AMD EPYC).", "RPBE single points of the bicrystal and the perfect crystal, in our DFT code (80 atoms): 21 s on one H100.", "RPBE single point of the cleaved cell, in our DFT code (80 atoms): 35 s on one H100.", "r²SCAN single points of the bicrystal and the perfect crystal, in our DFT code, 2 runs (84 to 156 atoms): 56 to 75 s each on one H100.", "search for the perfect crystal's weakest flat cut, on the learned potential PET-MAD (46 atoms): 34 s on 8 vCPUs (AMD EPYC).", "r²SCAN relaxation and single point of the cleaved cell, in our DFT code (46 atoms): 62 s on one H100."]}